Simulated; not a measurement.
{"formula": "Ra2InRuO6", "space_group": "Fm-3m", "property": "orbital make-up of the electronic states", "method": {"name": "r²SCAN, with Löwdin's projections of the states", "program": "our DFT code", "known_error": "In our tests on 61 crystals, our DFT code and VASP agreed within 0.05 eV on a centre and 1 point on a share nine times in ten, but another choice of orbitals often changes a share by 10 to 60% of itself, and typically moves a centre by 0.1 eV, or by 0.3 for an early metal's d and 0.7 for a metal's p."}, "notes": ["Our DFT code projects the states on free atoms' orbitals, made orthogonal by Löwdin's method, and our own script averages over energy, so counts and shares are approximate.", "A shell's centre is the mean energy of the middle 80% of its filled states, over all its element's atoms, and its marks are the means around their 10% and 90% points. Its count includes its share of the bonds, so a formally empty shell has one too.", "What a shell has below the lowest energy that is counted, as in the 2s bands of N, O and F, is left out, so its count can be short.", "Energies are from the valence-band top, and states are counted down to −12 eV, or −17 for In 5s. A shell may have gaps between its marks, so its centre is a mean and needn't be a level. Weight in a distant band can pull a mark far out, and the centre too.", "The shares of the highest filled and the lowest empty state are means over any states that are degenerate with them. Those within 0.3 eV can differ, since a flatter band nearby can outweigh that state.", "The rest of the states lies in shells that aren't named, such as most elements' outer s, or in no orbital, as between the atoms. Most metals' empty p shells aren't projected on, so their neighbours' counts and shares take in part of that weight.", "The empty d shell of Ra is projected on for the shares, and not for the counts.", "The d shell of Ra is wide enough to take in part of the neighbours' states, so its weight in the filled states can be too high.", "These states are calculated without spin–orbit coupling, which would split In 5p.", "The remaining notes are on the crystal's structure and ground state.", "Nearly all the compounds of Ra from which the hull is built are copies of like elements' compounds, so a missing competing phase is likelier than usual.", "The magnetic orders were compared without spin–orbit coupling, which is strong on Ru, and can change which is lowest.", "r²SCAN can choose the wrong magnetic order, or give one to a crystal that really has none."], "caution": "The crystal's structure or ground state is in some doubt; see the notes after the results.", "values": {"filled_shells": {"In 5s": {"electrons_per_atom": 0.5, "centre_eV": -6.28, "lower_mark_eV": -6.9, "upper_mark_eV": -3.9}, "In 5p": {"electrons_per_atom": 0.7, "centre_eV": -4.58, "lower_mark_eV": -8.8, "upper_mark_eV": -1.6}, "Ru 4d": {"electrons_per_atom": 5.6, "centre_eV": -3.99, "lower_mark_eV": -6.0, "upper_mark_eV": -0.3}, "O 2p": {"electrons_per_atom": 5.1, "centre_eV": -2.44, "lower_mark_eV": -5.5, "upper_mark_eV": -0.8}}, "shares_within_0.3_eV_of_the_valence_band_top_percent": {"O 2p": 57, "Ru 4d": 35, "Ra 6d": 3, "the rest": 4}, "shares_within_0.3_eV_of_the_conduction_band_bottom_percent": {"Ru 4d": 61, "O 2p": 31, "Ra 6d": 4, "In 5p": 1, "the rest": 3}, "shares_of_the_highest_filled_state_percent": {"O 2p": 60, "Ru 4d": 36, "Ra 6d": 2, "the rest": 2}, "shares_of_the_lowest_empty_state_percent": {"Ru 4d": 63, "O 2p": 27, "Ra 6d": 6, "the rest": 4}}, "structure": {"cell": {"a": 8.313}, "sites": [["Ra", "8c", 0.25, 0.25, 0.25], ["In", "4a", 0, 0, 0], ["Ru", "4b", 0.5, 0.5, 0.5], ["O", "24e", 0.2621, 0, 0]], "relaxed_in": "r²SCAN", "starting_structure": "a guess, made by putting other elements into another crystal's structure, with its cell estimated from like compounds, by learned potentials and a fit to DFT's volumes"}, "ground_state": {"method": "r²SCAN", "program": "our DFT code", "energy_above_hull_meV_per_atom": 0, "magnetic_order": "antiferromagnetic"}, "notes_on_the_results": {"notes": ["The remaining notes are on the crystal's structure and ground state.", "Without a U, the gap in r²SCAN of a compound with moments on an open d shell can be several times too narrow."]}, "run_times": {"this_property": ["Our DFT code, r²SCAN single point with density of states, 2 runs (20 atoms, 75 k-points, 700-point k-mesh for the density of states, spin-polarised): 35 to 36 s each on 16 vCPUs (Intel Xeon).", "Of these, the runs added for the analysis of the shells (methods run: r²SCAN) used 9.3 vCPU-minutes.", "Of these, the runs added for the analysis of the band edges (methods run: r²SCAN) used 9.6 vCPU-minutes.", "A calculation may also rest on runs that weren't added for it."]}}